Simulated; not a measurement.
{"title": "Ordered monolayers of R–COOH (R = dodecyl) on bare β-Ga₂O₃(010)", "method": "Plane-wave PAW DFT in VASP 6.6.1, at 0 K with no vibrations. rev-vdW-DF2 relaxed the structures, and r²SCAN+rVV10, optB88-vdW and BEEF-vdW are single points on those. The three vdW-DFs use VASP's recommended PAW datasets at 500 eV, and r²SCAN+rVV10 harder ones at 600 eV. The single points have real-space projectors, a dipole correction and on a metal a finer mesh of k-points than the relaxations. Smearing is Gaussian, of 0.15 eV on a metal and otherwise 0.03, and energies are extrapolated to none. At each density, rigid molecules with extended chains were packed from random starts, the learned potential PET-MAD-S with D3 relaxed and varied the best of those, and DFT relaxed the lowest few. The free molecule is the lowest of up to four conformers, with its chain extended. A second search on the potential began from the lowest arrangements of the heads and their protons that it had found with ethyl tails.", "known_errors": "This kind of calculation missed our marks against measured monolayers, each of which was compared at its measured density, or else at the one with the lowest energy per molecule. For 33 layers the change of work function was off by 0.5 to 0.6 eV (69 to 87%, by the functional), mostly too negative, which is about as poor as guessing one value. Only 8 of those were measured from a clean face, and there rev-vdW-DF2 was off by 0.4 eV (56%). The tilts of 22 were off by 23° (109%), mostly too large. The thicknesses of 13 were off by 18%, and the densities of 18 by 19%, both mostly too small. The energies are unchecked. A second, harder search of 55 random layers found a packing over 0.1 eV lower for 3 of them, by up to 0.3 eV (16%). It moved their changes of work function, which depend strongly on the packing, by about 0.14 eV (12%) on average, and by up to 1.6 eV. Finer k-points moved 16 layers' energies by at most 0.02 eV (0.3% on average). The layer is a perfect crystal with at most three molecules in its cell, on a flat face. So small a cell can space the heads unevenly, which overstates a layer's crowding. A real layer has disordered chains, domains and pinholes, and may rebuild the face, as thiolates do on Cu, Ag and Au by binding adatoms. The search started from the stated form of the head, with acidic protons free to move, so another form may be lower. No barrier to forming the layer, or to its falling apart, was calculated. The energies leave out the entropy that a gas loses on binding, and any solvent, so they don't by themselves say which density forms. ", "face": {"name": "bare β-Ga₂O₃(010)", "made": "The slab was cut from the bulk crystal, with 6 planes, of which the lowest 2 are held. Its back is bare and relaxed. It keeps the lattice constants of r²SCAN+rVV10, and was relaxed again in each layer's own cell.", "known_error": "The values are for the face as it was prepared, unless a doubt says otherwise. "}, "molecule": {"formula": "C₁₃H₂₆O₂", "smiles": "OC(=O)CCCCCCCCCCCC", "R": "dodecyl"}, "equation": "R–COOH → RCOO* + H*", "notation": "* marks what is on the face, and a negative energy is downhill from the clean face and the gas. The H* is on one of the face's anions. A tilt is from the face's normal, and the thickness runs from the clean face's highest atom to each molecule's highest, both other than H, and is averaged over the cell's molecules. The change of work function is that of the vacuum level over the face, against that under the slab. It leaves out band bending.", "layers": [{"molecules_per_nm²": 4.37, "area_per_molecule_Å²": 22.9, "molecules_in_the_cell": 3, "k_points": "2×3", "energy_per_area_in_rev-vdW-DF2_eV_per_nm²": -14.4, "tilt_of_each_tail_degrees": [39, 40, 37], "thickness_Å": 14.0, "gauche_bonds_within_the_cell's_tails": 0, "each_molecule's_bonds_to_the_face_Å": ["O–Ga 2.04, O–Ga 2.20", "O–Ga 1.95", "O–Ga 1.92, O–Ga 1.93"], "packings_relaxed_with_the_potential": 480, "DFT's_other_packings_above_it_eV_per_molecule": [0.02, 0.09]}, {"molecules_per_nm²": 2.91, "area_per_molecule_Å²": 34.4, "molecules_in_the_cell": 2, "k_points": "2×3", "energy_per_area_in_rev-vdW-DF2_eV_per_nm²": -9.9, "tilt_of_each_tail_degrees": [59, 59], "thickness_Å": 10.2, "gauche_bonds_within_the_cell's_tails": 0, "each_molecule's_bonds_to_the_face_Å": ["O–Ga 1.91, O–Ga 1.95", "O–Ga 2.03, O–Ga 2.19"], "packings_relaxed_with_the_potential": 452, "DFT's_other_packings_above_it_eV_per_molecule": [0.04, 0.07]}, {"molecules_per_nm²": 1.46, "area_per_molecule_Å²": 68.7, "molecules_in_the_cell": 1, "k_points": "2×3", "energy_per_area_in_rev-vdW-DF2_eV_per_nm²": -5.9, "tilt_of_each_tail_degrees": [90], "thickness_Å": 4.1, "gauche_bonds_within_the_cell's_tails": 0, "each_molecule's_bonds_to_the_face_Å": ["O–Ga 1.91, O–Ga 1.97"], "packings_relaxed_with_the_potential": 240, "DFT's_other_packings_above_it_eV_per_molecule": [0.05, 0.17]}], "between_the_densities": {"one_density_is_within_0.05_eV_of_the_lowest_in_every_method": true, "energy_of_each_added_molecule_eV": {"from 1.46 to 2.91 per nm²": {"rev-vdW-DF2": -2.8, "r²SCAN+rVV10": -3.0, "optB88-vdW": -3.2}, "from 2.91 to 4.37 per nm²": {"rev-vdW-DF2": -3.1, "r²SCAN+rVV10": -3.3, "optB88-vdW": -3.6}}, "note": "An added molecule's energy is a small difference between two layers, which magnifies their errors several times."}, "structure_of_one_layer": {"molecules_per_nm²": 4.37, "cell_Å": [[2.884, 11.854, 0.0], [-5.797, 0.0, 0.0], [0.0, 0.0, 42.0]], "atoms_Å": ["Ga -2.88 7.38 1.37 held", "Ga -0.05 4.48 1.37 held", "Ga 1.46 10.06 1.40 held", "Ga -4.38 1.80 1.40 held", "O -1.26 7.88 1.00 held", "O -1.66 3.98 1.00 held", "O 1.37 8.22 1.04 held", "O -4.30 3.64 1.04 held", "O -4.34 0.07 1.01 held", "O 1.42 11.79 1.01 held", "Ga -1.46 0.98 2.49 held", "Ga -1.47 10.88 2.49 held", "Ga -2.79 4.06 2.47 held", "Ga -0.13 7.80 2.47 held", "O 0.07 2.01 2.72 held", "O -2.99 9.85 2.72 held", "O -2.98 2.07 2.68 held", "O 0.05 9.79 2.68 held", "O 0.10 5.85 2.57 held", "O -3.03 6.01 2.57 held", "Ga -2.93 6.95 4.20", "Ga 0.00 4.92 4.22", "Ga 1.53 9.96 4.25", "Ga -4.47 1.92 4.26", "O -1.30 7.79 4.11", "O -1.62 4.06 4.11", "O 1.29 7.97 4.14", "O -4.23 3.89 4.16", "O -4.32 -0.01 4.14", "O -1.50 0.03 4.14", "Ga -1.47 1.05 5.69", "Ga -1.47 10.82 5.67", "Ga -2.78 4.05 5.67", "Ga -0.13 7.81 5.65", "O 0.13 1.96 5.79", "O -3.06 9.89 5.75", "O -3.04 2.08 5.71", "O 0.10 9.79 5.69", "O 0.03 5.90 5.77", "O -3.00 5.94 5.73", "Ga -2.96 6.94 7.30", "Ga -0.01 4.99 7.41", "Ga 1.51 9.95 7.28", "Ga -4.44 1.89 7.31", "O -1.39 7.86 7.19", "O -1.60 4.06 7.26", "O 1.31 7.98 7.21", "O -4.29 3.88 7.32", "O -1.42 11.81 7.26", "O -1.50 0.02 7.26", "Ga -1.60 0.99 8.82", "Ga -1.35 10.74 8.77", "Ga -2.83 3.99 8.73", "Ga -0.21 7.84 8.69", "O 0.07 1.80 8.87", "O -3.04 10.06 8.79", "O -3.05 2.06 8.65", "O 0.15 9.71 8.68", "O 0.18 6.05 8.92", "O -3.09 5.92 8.87", "O -3.88 3.79 10.65", "C -2.72 3.57 11.14", "O -1.68 3.70 10.39", "C -2.56 3.15 12.58", "C -1.14 2.74 12.98", "C -1.08 2.33 14.45", "C 0.33 1.96 14.93", "C 0.36 1.55 16.40", "C 1.76 1.19 16.91", "C 1.77 0.80 18.39", "C 3.15 0.43 18.92", "C 3.14 0.05 20.40", "C 4.52 -0.32 20.95", "C 4.50 -0.66 22.44", "C 5.88 -1.04 22.99", "H -2.91 3.99 13.21", "H -3.29 2.34 12.76", "H -0.81 1.90 12.34", "H -0.44 3.57 12.78", "H -1.76 1.47 14.63", "H -1.46 3.15 15.08", "H 1.01 2.82 14.77", "H 0.72 1.13 14.30", "H -0.04 2.38 17.02", "H -0.32 0.69 16.56", "H 2.44 2.04 16.75", "H 2.17 0.35 16.31", "H 1.07 -0.05 18.55", "H 1.36 1.64 18.99", "H 3.56 -0.42 18.33", "H 3.85 1.27 18.76", "H 2.44 -0.79 20.56", "H 2.73 0.90 20.99", "H 4.92 -1.18 20.39", "H 5.22 0.52 20.78", "H 4.10 0.20 23.01", "H 3.79 -1.49 22.62", "H 5.84 -1.30 24.05", "H 6.59 -0.21 22.87", "H 6.29 -1.91 22.44", "O -3.50 8.31 10.61", "C -2.36 7.86 10.92", "O -1.29 8.20 10.28", "C -2.22 6.98 12.14", "C -0.78 6.70 12.57", "C -0.71 6.24 14.03", "C 0.71 5.98 14.52", "C 0.77 5.58 15.99", "C 2.17 5.27 16.50", "C 2.21 4.88 17.98", "C 3.60 4.54 18.49", "C 3.61 4.15 19.97", "C 5.00 3.80 20.51", "C 5.01 3.40 21.98", "C 6.40 3.04 22.50", "H -2.79 7.48 12.95", "H -2.79 6.06 11.92", "H -0.33 5.95 11.90", "H -0.18 7.61 12.44", "H -1.33 5.33 14.18", "H -1.18 7.02 14.67", "H 1.32 6.88 14.36", "H 1.17 5.19 13.90", "H 0.33 6.39 16.61", "H 0.12 4.70 16.16", "H 2.83 6.15 16.34", "H 2.61 4.46 15.89", "H 1.53 4.02 18.14", "H 1.79 5.71 18.58", "H 4.02 3.71 17.89", "H 4.28 5.40 18.33", "H 2.93 3.29 20.13", "H 3.20 4.98 20.57", "H 5.42 2.96 19.91", "H 5.69 4.65 20.35", "H 4.59 4.24 22.58", "H 4.32 2.55 22.14", "H 6.38 2.75 23.56", "H 7.10 3.88 22.38", "H 6.82 2.19 21.93", "O -1.08 11.52 10.51", "C 0.07 11.55 11.08", "O 1.15 11.98 10.54", "C 0.12 11.09 12.52", "C 1.50 10.67 13.04", "C 1.42 10.20 14.50", "C 2.78 9.83 15.09", "C 2.71 9.38 16.55", "C 4.08 9.03 17.14", "C 4.02 8.61 18.61", "C 5.39 8.25 19.19", "C 5.34 7.86 20.67", "C 6.71 7.50 21.26", "C 6.66 7.13 22.74", "C 8.03 6.79 23.32", "H -0.30 11.91 13.13", "H -0.60 10.26 12.60", "H 1.89 9.86 12.40", "H 2.20 11.52 12.95", "H 0.74 9.33 14.57", "H 0.96 11.00 15.12", "H 3.47 10.70 15.01", "H 3.25 9.04 14.48", "H 2.25 10.18 17.16", "H 2.04 8.51 16.63", "H 4.76 9.89 17.03", "H 4.53 8.21 16.55", "H 3.33 7.75 18.73", "H 3.58 9.44 19.21", "H 5.83 7.42 18.61", "H 6.08 9.11 19.07", "H 4.65 7.00 20.80", "H 4.90 8.69 21.26", "H 7.14 6.65 20.69", "H 7.40 8.35 21.11", "H 6.22 7.97 23.31", "H 5.97 6.28 22.88", "H 7.97 6.52 24.38", "H 8.73 7.63 23.22", "H 8.48 5.93 22.79", "H -4.12 6.00 9.10", "H -3.27 9.38 9.54", "H 0.29 2.38 9.62"]}, "run_times": ["rev-vdW-DF2 relaxation of a molecule in VASP, with the learned potential PET-MAD-S choosing the steps, 2 runs (41 atoms): 335 to 336 s each on 32 vCPUs (AMD EPYC).", "single points of a molecule in VASP, in rev-vdW-DF2, optB88-vdW, BEEF-vdW (41 atoms): 373 s on 32 vCPUs (AMD EPYC).", "single points of a molecule in VASP, in r²SCAN+rVV10 (41 atoms): 443 s on 32 vCPUs (AMD EPYC).", "search over packings with the learned potential PET-MAD-S and D3, 12 runs (82 to 183 atoms): 801 to 3,072 s each on 32 vCPUs (AMD EPYC).", "rev-vdW-DF2 relaxation in VASP, with the learned potential PET-MAD-S choosing the steps, 13 runs (60 to 183 atoms): 527 to 2,438 s each on 32 vCPUs (AMD EPYC, Intel Xeon).", "single points in VASP, in rev-vdW-DF2, optB88-vdW, BEEF-vdW, 4 runs (60 to 183 atoms): 750 to 1,575 s each on 32 vCPUs (AMD EPYC).", "single points in VASP, in r²SCAN+rVV10, 4 runs (60 to 183 atoms): 3,765 to 5,826 s each on 32 vCPUs (AMD EPYC, Intel Xeon).", "single points in VASP, in rev-vdW-DF2, with spin, 3 runs (101 to 183 atoms): 545 to 1,110 s each on 32 vCPUs (AMD EPYC, Intel Xeon).", "search over packings with the learned potential PET-MAD-S and D3, 6 runs (71 to 101 atoms): 379 to 1,121 s each on 16 vCPUs (AMD EPYC)."]}